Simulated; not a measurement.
{"formula": "Sr6Ga2RuO12", "space_group": "C2/m", "property": "orbital make-up of the electronic states", "method": {"name": "r²SCAN, with Löwdin's projections of the states", "program": "our DFT code", "known_error": "In our tests on 61 crystals, our DFT code and VASP agreed within 0.05 eV on a centre and 1 point on a share nine times in ten, but another choice of orbitals often changes a share by 10 to 60% of itself, and typically moves a centre by 0.1 eV, or by 0.3 for an early metal's d and 0.7 for a metal's p."}, "notes": ["Our DFT code projects the states on free atoms' orbitals, made orthogonal by Löwdin's method, and our own script averages over energy, so counts and shares are approximate.", "A shell's centre is the mean energy of the middle 80% of its filled states, over all its element's atoms, and its marks are the means around their 10% and 90% points. Its count includes its share of the bonds, so a formally empty shell has one too.", "What a shell has below the lowest energy that is counted, as in the 2s bands of N, O and F, is left out, so its count can be short.", "Energies are from the valence-band top, and states are counted down to −12 eV, or −17 for Ga 4s. A shell may have gaps between its marks, so its centre is a mean and needn't be a level. Weight in a distant band can pull a mark far out, and the centre too.", "The shares of the highest filled and the lowest empty state are means over any states that are degenerate with them. Those within 0.3 eV can differ, since a flatter band nearby can outweigh that state.", "The rest of the states lies in shells that aren't named, such as most elements' outer s, or in no orbital, as between the atoms. Most metals' empty p shells aren't projected on, so their neighbours' counts and shares take in part of that weight.", "The empty d shell of Sr is projected on for the shares, and not for the counts.", "The d shell of Sr is wide enough to take in part of the neighbours' states, so its weight in the filled states can be too high.", "The remaining notes are on the crystal's structure and ground state.", "r²SCAN can choose the wrong magnetic order, or give one to a crystal that really has none."], "caution": "The crystal's structure or ground state is in some doubt; see the notes after the results.", "structure": {"cell": {"a": 16.57, "b": 5.521, "c": 6.813, "beta": 113.8}, "sites": [["Sr", "4i", 0.1244, 0, 0.7182], ["Sr", "4i", 0.2196, 0, 0.2877], ["Sr", "4i", 0.4522, 0, 0.7078], ["Ga", "4i", 0.3301, 0, 0.999], ["Ru", "2a", 0, 0, 0], ["O", "4e", 0.25, 0.25, 0], ["O", "4i", 0.0522, 0, 0.3137], ["O", "4i", 0.2855, 0, 0.6819], ["O", "4i", 0.3907, 0, 0.3169], ["O", "8j", 0.0808, 0.2445, 0.9995]], "relaxed_in": "r²SCAN", "starting_structure": "a guess, made by putting other elements into another crystal's structure, and relaxing or resizing it with learned potentials"}, "values": {"filled_shells": {"Ga 4s": {"electrons_per_atom": 0.5, "centre_eV": -5.91, "lower_mark_eV": -8.6, "upper_mark_eV": -2.7}, "Ga 4p": {"electrons_per_atom": 0.7, "centre_eV": -3.56, "lower_mark_eV": -5.9, "upper_mark_eV": -1.5}, "Ru 4d": {"electrons_per_atom": 5.5, "centre_eV": -4.68, "lower_mark_eV": -6.4, "upper_mark_eV": -0.4}, "O 2p": {"electrons_per_atom": 5.1, "centre_eV": -1.95, "lower_mark_eV": -5.0, "upper_mark_eV": -0.5}}, "shares_within_0.3_eV_of_the_valence_band_top_percent": {"O 2p": 78, "Ru 4d": 16, "Sr 4d": 4, "the rest": 2}, "shares_within_0.3_eV_of_the_conduction_band_bottom_percent": {"O 2p": 60, "Ru 4d": 34, "Sr 4d": 4, "the rest": 2}, "shares_of_the_highest_filled_state_percent": {"O 2p": 66, "Ru 4d": 28, "Sr 4d": 4, "the rest": 2}, "shares_of_the_lowest_empty_state_percent": {"O 2p": 55, "Ru 4d": 36, "Sr 4d": 6, "the rest": 3}}, "ground_state": {"method": "r²SCAN", "program": "our DFT code", "energy_above_hull_meV_per_atom": 17, "magnetic_order": "antiferromagnetic"}, "notes_on_the_results": {"notes": ["The remaining notes are on the crystal's structure and ground state.", "In its magnetic order, a distortion strains the crystal by up to 0.7% and shifts atoms by up to 0.04 Å, which is averaged out in the structure that is given.", "Without a U, the gap in r²SCAN of a compound with moments on an open d shell can be several times too narrow.", "The ground state leaves out spin–orbit coupling, which is strong on Ru, and can change or remove the moments, and with them the order and any gap."]}, "run_times": {"this_property": ["Our DFT code, r²SCAN single point with density of states, 2 runs (42 atoms, 4×4×4 k-mesh, 448-point k-mesh for the density of states, spin-polarised): 5.3 to 5.5 min each on 16 vCPUs (AMD EPYC).", "Of these, the runs added for the analysis of the shells (methods run: r²SCAN) used 88 vCPU-minutes.", "Of these, the runs added for the analysis of the band edges (methods run: r²SCAN) used 85 vCPU-minutes.", "A calculation may also rest on runs that weren't added for it."]}}